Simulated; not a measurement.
{"material": "P4₂/nmc Nb₄O₅(201) on P6₃/mmc TlInS₂(0001)", "family": "metals on semiconductors and insulators", "design": {"substrate": "TlInS2", "film": "Nb4O5", "fit": 1}, "method": "One abrupt interface between two stoichiometric slabs in vacuum, at 0 K, with the film strained to the substrate. Indices are on the axes of each space group's standard setting. Each crystal was relaxed beforehand in r²SCAN+rVV10 in VASP. The learned potential PET-MAD ranked its faces and endings, and with D3 chose the arrangement, and but for magnetic metals and some other magnets set the film's thinning and inner displacements and each slab's far face, which DFT holds as they are. r²SCAN+rVV10 in our DFT code (PAW, 480 eV, dipole correction) relaxed up to 6 Å on each side of the interface, and the same atoms of each slab alone, for up to three pairs of endings. The values are those of the pair with the highest work of separation less the cost of its two cuts, which is the potential's less what the bare slabs gain in DFT. That pair's bare film is then compared, by its shape, with a table, made once beforehand, of the substrates that this library's calculations relaxed for the same cut of its face. Here the most like of them lies clearly above the lowest in a cell that tiles this one, of those with no more paired anions. So the film is also started from that lowest slab, strained to fit, and relaxed and run in the same way as the search's. It ends 0.19 J/m² lower, so the work of separation, the film's bare levels and the dipole are that film's. Band edges are those of the unstrained bulk crystals in HSE06, plus any spin–orbit shift, lined up by the atoms' potentials in each slab's middle, and followed to the interface along any field there. The spin–orbit shifts of TlInS₂ are HSE06's own, on that build. They're how far the whole zone's edges move, against the mean potential, when the coupling is turned on.", "check_against_measurements": {"summary": "The barriers were compared with published measurements on 249 pairs, whatever face was measured and with a pair's two barriers related by its measured gap, and were 0.45 eV off for electrons and 0.53 for holes (root mean square), with the largest misses on wide gaps. Their differences between two substrates under one metal beat predicting none, though for electrons only narrowly without the gaps of over 5 eV, but those between two metals on one substrate didn't: they were 0.44 eV off against 0.38, though 70% of those measured at 0.2 eV or more had the right sign. The works were compared with those of 62 pairs, mostly from liquid drops on ceramics or glass and then raised by 28% (the median by which the solid metals' calculated surface energies exceed their liquids' measured surface tensions), and were 0.76 J/m² too high on average, most of all on nitrides, SiC and diamond, and their differences were worse than predicting none (1.04 against 0.54 J/m²). The dipole is unchecked. Where two metals' barriers were calculated to differ by 0.65 eV or more, the measured difference was typically a third of that, so a ranking of metals is the calculation's, and may not hold in real contacts. The 25 electron barriers that were calculated at 0.6 eV or less, with 1.5 eV or more for holes, were 0.5 eV too low on average. About a fifth of the library was added after this comparison: most of its magnets, ordered alloys and semimetals, every crystal of over 24 atoms, and those with Pr, Nd or a noble gas. Eleven electron barriers with those metals, seven of them Cr's, were then 0.77 eV off, or 0.43 without Cr on BN, which was 2.2 eV too low. Three more were stopped unfinished.", "properties": {"electron barrier": {"bar": "missed, with an error in a change of substrate of 0.63 eV, against a bar of 0.40 and 1.31 for predicting no change", "least_change_taken_as_resolved": "0.65 eV"}, "hole barrier": {"bar": "missed, with an error in a change of substrate of 0.80 eV, against a bar of 0.40 and 1.71 for predicting no change", "least_change_taken_as_resolved": "0.8 eV"}}, "failed": {"a barrier's change between two metals on one substrate": "an error of 0.44 eV, against a bar of 0.40 and 0.38 for predicting no change", "work of separation": "an error in a change of 1.04 J/m², against a bar of 0.45 and 0.54 for predicting no change"}}, "known_limit": "Against measurements of liquid metals on crystals with a gap, this method's works of separation did worse than predicting no change. They are those of ideal, clean faces, and can be many times the measured ones, above all on diamond, SiC and nitrides.", "warnings": ["Nothing tests how far the two crystals would react in time, or whether this interface could be grown. Other faces, endings or oxygen contents can give very different values."], "caution": "Some of these results are doubtful; see the notes after them.", "substrate": {"formula": "TlInS2", "space_group": "P6_3/mmc", "lattice_lengths_A": [3.842, 3.842, 14.867], "face": "(0001)", "cells_in_the_ending": 2, "outer_planes_before_relaxing": "Tl, S₂ at 2.3 Å", "on_the_relaxed_bare_face": "each element's outermost atom lies at a depth of 0.0 Å for Tl, 1.9 Å for S and 3.3 Å for In", "hse06_gap_eV": 0.74, "r2scan_rvv10_gap_without_spin_orbit_coupling_eV": 0.55, "spin_orbit_coupling_included": true, "bare_ionisation_energy_eV": 4.32, "bare_electron_affinity_eV": 3.58}, "film": {"formula": "Nb4O5", "space_group": "P4_2/nmc", "lattice_lengths_A": [6.645, 6.645, 4.8], "face": "(201)", "cells_in_the_ending": 1, "outer_planes_before_relaxing": "O₃, NbO₂ at 0.4 Å, Nb₆ at 0.9 Å, NbO₂ at 1.3 Å", "on_the_relaxed_bare_face": "each element's outermost atom lies at a depth of 0.0 Å for O and 0.9 Å for Nb", "note": "The lattice lengths are the unstrained crystal's, and the bare levels the strained film's.", "bare_work_function_eV": 3.69}, "fit": "1 cell of Nb₄O₅(201) on 6 of TlInS₂(0001), with [010] along [01-10], in 76.7 Å² and 162 atoms; the film is strained by +0.1% and −1.3% in the plane and +0.6% along its normal", "values": {"electron_barrier_eV": -0.21, "hole_barrier_eV": 0.96, "work_of_separation_J_per_m2": 0.33, "shortest_distance_across_A": 2.8, "interface_dipole_eV": null}, "standard_errors": {"electron_barrier_eV": 0.21, "hole_barrier_eV": 0.21, "interface_dipole_eV": null}, "definitions": {"electron_barrier_eV": "The substrate's conduction edge less the Fermi level.", "hole_barrier_eV": "The Fermi level less the substrate's valence edge.", "work_of_separation_J_per_m2": "The energy to part the interface into two relaxed slabs, with the film still strained.", "shortest_distance_across_A": "The shortest distance between an atom of the substrate and one of the film.", "interface_dipole_eV": "How far joining raises the film's levels against the substrate's, from where a common vacuum level puts them.", "standard_errors": "Rough allowances for tied endings, a field in a slab, charge in r²SCAN's bands or a semimetal's gap on the k-mesh. They aren't statistical, and leave out the method's own error."}, "search": ["the learned potential PET-MAD, with D3's dispersion, relaxed 32 placings, and has a work of separation of 0.55 J/m² for this one, against its own bare slabs", "TlInS₂(0001) is made neutral by a partly filled outer plane, and ends, before relaxing and in 2 cells of its face, in Tl, S₂ at 2.3 Å", "Nb₄O₅ ends, before relaxing and in one cell of its face, in O₃, NbO₂ at 0.4 Å, Nb₆ at 0.9 Å, NbO₂ at 1.3 Å"], "other_endings": [], "bonding": "shortest distance across 2.80 Å (Nb–Tl, the film's atom first); contacts within 1.17 times their covalent radii and 0.7 Å of both atoms' shortest: Nb–Tl 5.2 per nm² at 2.80–3.55 Å", "structure": {"cell_A": [[-5.763, -3.327, 0.0], [5.763, -9.982, 0.0], [0.0, 0.0, 50.4]], "symbols": "Tl S S In In S S Tl Tl S S In In S S Tl Tl S S In In S S Tl Tl S S In In S S Tl Tl S S In In S S Tl Tl S S In In S S Tl Tl S S In In S S Tl Tl S S In In S S Tl Tl S S In In S S Tl O O O O O Nb Nb Nb Nb Nb Nb Nb Nb O O O O O O O O O O Nb Nb Nb Nb Nb Nb Nb Nb O O O O O O O O O O Nb Nb Nb Nb Nb Nb Nb Nb O O O O O O O O O O Nb Nb Nb Nb Nb Nb Nb Nb O O O O O O O O O O Nb Nb Nb Nb Nb Nb Nb Nb O O O O O", "substrate_atoms": 72, "positions_from_the_learned_potential_A": [[0.03, -8.85, 7.04], [-0.02, -4.44, 9.02], [-1.91, -7.75, 8.98], [3.82, -6.66, 10.44], [0.02, -6.64, 10.44], [1.94, -5.53, 11.88], [-0.02, -8.88, 11.88], [0.0, -4.44, 14.16], [-1.92, -7.76, 14.16], [1.92, -5.55, 16.43], [0.0, -8.87, 16.43], [-1.92, -9.98, 17.87], [0.0, -6.65, 17.87], [0.0, -4.44, 19.32], [-1.92, -7.76, 19.32], [1.92, -5.55, 21.59], [0.0, -8.87, 21.59], [-0.01, -4.39, 23.86], [-1.9, -7.77, 23.92], [3.8, -6.69, 25.32], [-0.01, -6.58, 25.25], [1.88, -5.57, 26.72], [-0.04, -8.95, 26.87], [-2.1, -7.77, 28.55], [-1.89, -5.52, 7.04], [3.83, -11.1, 9.02], [-3.83, -4.43, 8.98], [1.9, -3.34, 10.44], [-1.9, -3.32, 10.44], [0.02, -2.21, 11.88], [-1.94, -5.56, 11.88], [-1.92, -1.11, 14.16], [-3.84, -4.44, 14.16], [0.0, -2.22, 16.43], [-1.92, -5.55, 16.43], [-3.84, -6.65, 17.87], [-1.92, -3.33, 17.87], [-1.92, -1.11, 19.32], [-3.84, -4.44, 19.32], [0.0, -2.22, 21.59], [-1.92, -5.55, 21.59], [3.83, -11.08, 23.93], [-3.83, -4.42, 23.89], [1.9, -3.31, 25.33], [-1.91, -3.3, 25.32], [0.04, -2.21, 26.79], [-1.91, -5.53, 26.76], [-3.84, -4.53, 28.75], [1.95, -12.18, 7.04], [1.91, -7.77, 9.02], [0.01, -11.08, 8.98], [5.74, -9.99, 10.44], [1.94, -9.97, 10.44], [3.86, -8.86, 11.88], [1.9, -12.21, 11.88], [1.92, -7.76, 14.16], [0.0, -11.09, 14.16], [3.84, -8.87, 16.43], [1.92, -12.2, 16.43], [0.0, 0.0, 17.87], [1.92, -9.98, 17.87], [1.92, -7.76, 19.32], [0.0, -11.09, 19.32], [3.84, -8.87, 21.59], [1.92, -12.2, 21.59], [1.87, -7.81, 23.92], [0.0, -11.09, 23.92], [0.0, -0.02, 25.38], [1.92, -10.02, 25.34], [3.85, -8.85, 26.79], [-3.84, -2.25, 26.83], [-0.15, -11.02, 28.51], [-0.82, -6.81, 43.36], [2.18, -5.08, 43.36], [-0.72, -10.18, 43.06], [1.83, -11.72, 43.07], [5.11, -9.83, 43.08], [1.15, -6.76, 42.84], [-4.47, -3.68, 42.44], [3.77, -8.4, 42.55], [1.26, -9.85, 42.55], [1.57, -3.48, 42.22], [-1.9, -5.48, 42.23], [-1.97, -1.36, 42.36], [-1.76, -8.39, 42.17], [-2.41, -3.43, 42.04], [0.04, -2.02, 42.04], [0.22, -5.16, 41.72], [0.32, -8.14, 41.56], [2.75, -6.74, 41.55], [1.04, -10.37, 40.62], [4.33, -8.47, 40.62], [-4.6, -3.45, 40.55], [-1.98, -5.13, 40.17], [1.3, -3.24, 40.17], [3.11, -10.15, 40.12], [-2.49, -7.12, 39.85], [-0.16, -1.86, 39.83], [-2.44, -3.17, 39.83], [3.46, -6.82, 39.6], [0.04, -8.79, 39.6], [0.06, -4.88, 39.56], [0.22, -11.8, 39.3], [-0.46, -6.84, 39.22], [2.02, -5.41, 39.22], [2.15, -8.5, 39.03], [2.28, -11.59, 38.85], [4.77, -10.16, 38.84], [-2.77, -3.8, 37.88], [0.54, -1.89, 37.88], [-2.63, -6.88, 37.67], [-0.03, -8.54, 37.48], [3.28, -6.63, 37.47], [-0.7, -3.56, 37.36], [-0.53, -10.51, 37.1], [1.83, -5.22, 37.1], [-0.53, -6.58, 37.1], [-0.35, -0.24, 36.85], [-3.75, -2.2, 36.86], [2.01, -8.25, 36.86], [-3.58, -5.22, 36.6], [1.5, -10.22, 36.48], [3.96, -8.8, 36.48], [-1.66, -1.9, 36.29], [-1.52, -4.98, 36.08], [0.94, -3.57, 36.08], [-0.8, -7.17, 35.11], [2.48, -5.28, 35.11], [-0.67, -10.27, 34.91], [1.94, -11.92, 34.73], [5.22, -10.02, 34.73], [1.26, -6.96, 34.65], [-4.35, -3.89, 34.39], [3.78, -8.61, 34.35], [1.43, -9.97, 34.35], [1.64, -3.59, 34.13], [-1.85, -5.6, 34.13], [-1.8, -1.66, 34.09], [-1.62, -8.61, 33.83], [-2.31, -3.64, 33.77], [0.18, -2.2, 33.77], [0.31, -5.31, 33.43], [0.44, -8.38, 33.33], [2.91, -6.96, 33.34], [1.15, -10.59, 32.39], [4.47, -8.68, 32.39], [-4.54, -3.56, 32.26], [-1.89, -5.36, 31.94], [1.45, -3.42, 31.93], [3.23, -10.37, 31.77], [-2.33, -7.38, 31.58], [-0.08, -1.98, 31.7], [-2.38, -3.31, 31.7], [3.48, -7.03, 31.41], [0.21, -8.91, 31.4], [0.18, -5.09, 31.52], [0.32, -11.99, 31.13], [-0.32, -7.01, 30.92], [2.11, -5.61, 30.93], [2.22, -8.6, 30.91], [2.35, -11.93, 30.62], [5.03, -10.39, 30.62]], "relaxed_positions_A": [[0.03, -8.85, 7.04], [-0.02, -4.44, 9.02], [-1.91, -7.75, 8.98], [3.82, -6.66, 10.44], [0.02, -6.64, 10.44], [1.94, -5.53, 11.88], [-0.02, -8.88, 11.88], [0.0, -4.44, 14.16], [-1.92, -7.76, 14.16], [1.92, -5.55, 16.43], [0.0, -8.87, 16.43], [-1.92, -9.98, 17.87], [0.0, -6.65, 17.87], [0.0, -4.44, 19.32], [-1.92, -7.76, 19.32], [1.92, -5.55, 21.59], [0.0, -8.87, 21.59], [-0.03, -4.4, 23.82], [-1.91, -7.77, 23.87], [3.79, -6.69, 25.3], [-0.01, -6.6, 25.23], [1.87, -5.56, 26.69], [-0.06, -8.94, 26.81], [-2.09, -7.77, 28.57], [-1.89, -5.52, 7.04], [3.83, -11.1, 9.02], [-3.83, -4.43, 8.98], [1.9, -3.34, 10.44], [-1.9, -3.32, 10.44], [0.02, -2.21, 11.88], [-1.94, -5.56, 11.88], [-1.92, -1.11, 14.16], [-3.84, -4.44, 14.16], [0.0, -2.22, 16.43], [-1.92, -5.55, 16.43], [-3.84, -6.65, 17.87], [-1.92, -3.33, 17.87], [-1.92, -1.11, 19.32], [-3.84, -4.44, 19.32], [0.0, -2.22, 21.59], [-1.92, -5.55, 21.59], [3.82, -11.09, 23.87], [-3.85, -4.42, 23.84], [1.89, -3.32, 25.29], [-1.93, -3.3, 25.3], [0.03, -2.22, 26.75], [-1.93, -5.52, 26.71], [-3.84, -4.5, 28.69], [1.95, -12.18, 7.04], [1.91, -7.77, 9.02], [0.01, -11.08, 8.98], [5.74, -9.99, 10.44], [1.94, -9.97, 10.44], [3.86, -8.86, 11.88], [1.9, -12.21, 11.88], [1.92, -7.76, 14.16], [0.0, -11.09, 14.16], [3.84, -8.87, 16.43], [1.92, -12.2, 16.43], [0.0, 0.0, 17.87], [1.92, -9.98, 17.87], [1.92, -7.76, 19.32], [0.0, -11.09, 19.32], [3.84, -8.87, 21.59], [1.92, -12.2, 21.59], [1.87, -7.8, 23.87], [0.0, -11.09, 23.88], [-0.02, -0.01, 25.35], [1.93, -10.0, 25.32], [3.83, -8.86, 26.75], [-3.87, -2.25, 26.81], [-0.12, -10.94, 28.58], [-0.8, -6.83, 43.35], [2.2, -5.1, 43.36], [-0.7, -10.2, 43.06], [1.85, -11.75, 43.07], [5.13, -9.85, 43.08], [1.17, -6.78, 42.84], [-4.45, -3.7, 42.44], [3.79, -8.42, 42.55], [1.28, -9.87, 42.54], [1.59, -3.5, 42.22], [-1.88, -5.5, 42.23], [-1.94, -1.38, 42.36], [-1.73, -8.41, 42.16], [-2.38, -3.45, 42.04], [0.07, -2.04, 42.04], [0.24, -5.18, 41.72], [0.34, -8.16, 41.56], [2.77, -6.76, 41.55], [1.06, -10.39, 40.62], [4.35, -8.49, 40.62], [-4.58, -3.48, 40.55], [-1.96, -5.15, 40.17], [1.32, -3.26, 40.17], [3.13, -10.17, 40.12], [-2.47, -7.14, 39.85], [-0.14, -1.88, 39.83], [-2.42, -3.19, 39.83], [3.48, -6.84, 39.6], [0.07, -8.81, 39.6], [0.08, -4.9, 39.56], [0.24, -11.82, 39.3], [-0.44, -6.86, 39.22], [2.04, -5.43, 39.22], [2.17, -8.52, 39.03], [2.3, -11.61, 38.84], [4.79, -10.18, 38.84], [-2.74, -3.82, 37.87], [0.56, -1.91, 37.88], [-2.61, -6.9, 37.66], [-0.0, -8.56, 37.47], [3.3, -6.65, 37.47], [-0.68, -3.58, 37.36], [-0.51, -10.53, 37.1], [1.85, -5.24, 37.1], [-0.51, -6.6, 37.1], [-0.33, -0.26, 36.85], [-3.73, -2.22, 36.86], [2.03, -8.27, 36.86], [-3.56, -5.24, 36.6], [1.53, -10.24, 36.48], [3.99, -8.82, 36.48], [-1.63, -1.92, 36.29], [-1.5, -5.0, 36.08], [0.96, -3.59, 36.08], [-0.78, -7.18, 35.11], [2.5, -5.29, 35.11], [-0.64, -10.29, 34.89], [1.96, -11.93, 34.72], [5.23, -10.04, 34.72], [1.28, -6.98, 34.65], [-4.33, -3.9, 34.4], [3.8, -8.62, 34.35], [1.45, -9.98, 34.35], [1.66, -3.59, 34.12], [-1.84, -5.62, 34.12], [-1.78, -1.67, 34.1], [-1.62, -8.61, 33.8], [-2.3, -3.65, 33.77], [0.2, -2.21, 33.77], [0.32, -5.3, 33.43], [0.46, -8.38, 33.34], [2.92, -6.97, 33.34], [1.16, -10.6, 32.4], [4.48, -8.67, 32.39], [-4.53, -3.57, 32.26], [-1.87, -5.33, 31.89], [1.43, -3.42, 31.89], [3.26, -10.39, 31.72], [-2.33, -7.37, 31.58], [-0.07, -1.97, 31.7], [-2.38, -3.3, 31.69], [3.5, -7.05, 31.41], [0.25, -8.94, 31.41], [0.21, -5.12, 31.55], [0.32, -11.97, 31.14], [-0.3, -7.02, 30.97], [2.11, -5.63, 30.97], [2.23, -8.61, 30.9], [2.37, -11.93, 30.59], [5.04, -10.4, 30.58]], "largest_force_eV_per_A": 0.036}, "notes_on_the_results": {"warnings": ["TlInS₂'s bare levels, and so the dipole, are those of its partly filled plane, and may be far from a real surface's. So may the line-up, where the crystals hardly bond.", "The Fermi level has reached r²SCAN's own conduction band, whose carriers hold it back, so the barriers are less sure. The edges are read just behind the relaxed atoms.", "A negative barrier's size isn't reliable, since the edges were corrected after the charge had settled, and the k-mesh misses the band's extremum. It means that there is little or no barrier, and that the other is about the gap.", "Alone, the slab of Nb₄O₅ has rearranged, moving an atom of O by 2.7 Å. Its bare levels are that slab's, and the work is measured against it.", "The joined cell is the search's own, and wasn't started again from the lower bare film, so it may not be the lowest. A lower one would have a higher work, and could have another line-up and dipole.", "The comparison with measurements had each search's own bare slabs and joined cell, so it doesn't test a work that is found this way.", "The comparison with measurements had no search of the whole zone, and took every spin–orbit shift from r²SCAN, so it doesn't test how the edges of TlInS₂ are found here."], "why_null": "Values of interface_dipole_eV that aren't known to be sound are left out."}, "run_times": ["structure search with the learned potential PET-MAD and D3 (162 atoms): 275 s on 16 vCPUs (Intel Xeon).", "r²SCAN+rVV10 potentials and edges of a bulk crystal in our DFT code (8 atoms): 5 s on 16 vCPUs (AMD EPYC).", "HSE06 band edges of a bulk crystal in our DFT code (8 atoms): 12 s on 16 vCPUs (AMD EPYC).", "r²SCAN+rVV10 relaxation of a slab in our DFT code, 3 runs (72 to 162 atoms): 153 to 817 s each on 16 vCPUs (Intel Xeon).", "r²SCAN+rVV10 single point of a slab in our DFT code (162 atoms): 183 s on 60 vCPUs (AMD EPYC).", "r²SCAN+rVV10 single point of a slab in our DFT code, 2 runs (72 to 90 atoms): 121 to 242 s each on 16 vCPUs (Intel Xeon).", "r²SCAN+rVV10 relaxation of the film that starts from the table's slab in our DFT code (90 atoms): 211 s on 16 vCPUs (Intel Xeon).", "r²SCAN+rVV10 single point of the film that starts from the table's slab in our DFT code (90 atoms): 154 s on 16 vCPUs (Intel Xeon).", "HSE06 band edges of TlInS₂, at listed points and over the zone, in our DFT code (8 atoms): 11 s on 16 vCPUs (AMD EPYC).", "HSE06 band edges of TlInS₂ over the zone, without and with spin–orbit coupling, each started from r²SCAN, in our DFT code (8 atoms): 86 s on 16 vCPUs (Intel Xeon)."]}